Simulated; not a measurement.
{"series": "Selective deposition: each precursor on a layer of aniline on amorphous Al₂O₃ with 7.2 OH per nm²", "what_changes": "the precursor", "about": "These values are gathered from the members' own records, and the series may have further members that aren't given here. A pair of members is compared in the methods that have both. The methods disagree on it if two put it in opposite orders, each by more than any stated margin, and it's otherwise too close to tell if one is within that margin. Signs are counted likewise. A percentage is null where the mean size is within the margin. Agreement between methods doesn't show that they're right.", "quantities": [{"quantity": "the whole precursor's adsorption energy on the full layer, in eV", "methods_and_checks": ["Plane-wave PAW DFT on slabs in the DFT code. Learned potentials proposed the structures, r²SCAN+rVV10 converged them, and any other method is a single point on those. Energies have no zero-point terms. Each member has the fastest of its searched reactions, by transition-state theory at 250 °C and 10 Pa, so the sort can change along the series. A product can fall back until its by-product leaves, or until a further step uses it up, which is assumed to take a second. An H atom that splits off an arriving molecule on a metal is assumed not to return. The layer is one packing in a small periodic cell, on an ideal slab, and a missing molecule repeats in every cell. A real layer has a range of gaps, and boundaries and dirt, and can spread aside to make room. A co-reactant can also change it, as by hydrolysing a silane's remaining ligands. So these numbers don't say whether a real film grows. No barrier in a layer has been checked against a measurement. Forty cases on layers were searched again, from another seed and with twice the effort. In r²SCAN+rVV10, 76 bound states moved by 0.06 eV on average (5% of the binding), and three were lower by 0.2 to 0.9 eV. 126 reactions' tops moved by 0.15 eV (13% of their mean distance from the gas's level): 12 were lower by 0.2 to 1.3 eV, and 14 higher by 0.2 to 1.0. So the fastest rate at 250 °C moved over a hundredfold on 17 of 75 faces. Both searches share their potentials and their rules for sites, and can miss the same path. These are calculated steps on ideal slabs, and no forecast of whether or where a film grows, even where the methods agree. A rule that we built on such steps called 22 of 50 published cases of selective deposition rightly (44%), where always saying “no selectivity” gets 25."], "members": [{"member": "AlMe₂(OiPr) [isopropoxodimethylaluminium]", "r²SCAN+rVV10": -0.53, "rev-vdW-DF2": -0.46, "optB88-vdW": -0.69, "HSE06-D3(BJ)": -0.56, "ωB97M-V": -0.61}, {"member": "AlMe₃ [trimethylaluminium]", "r²SCAN+rVV10": -0.5, "rev-vdW-DF2": -0.38, "optB88-vdW": -0.53, "HSE06-D3(BJ)": -0.51, "ωB97M-V": -0.52}, {"member": "GaCl₃ [gallium trichloride]", "r²SCAN+rVV10": -0.65, "rev-vdW-DF2": -0.49, "optB88-vdW": -0.64, "HSE06-D3(BJ)": -0.64, "ωB97M-V": -0.57}, {"member": "GaMe₃ [trimethylgallium]", "r²SCAN+rVV10": -0.42, "rev-vdW-DF2": -0.35, "optB88-vdW": -0.51, "HSE06-D3(BJ)": -0.44, "ωB97M-V": -0.46}, {"member": "Hf(NMe₂)₄ [tetrakis(dimethylamido)hafnium]", "r²SCAN+rVV10": -0.72, "rev-vdW-DF2": -0.62, "optB88-vdW": -0.94, "HSE06-D3(BJ)": -0.75, "ωB97M-V": -0.82}, {"member": "HfCl₄ [hafnium tetrachloride]", "r²SCAN+rVV10": -0.33, "rev-vdW-DF2": -0.3, "optB88-vdW": -0.46, "HSE06-D3(BJ)": -0.44}, {"member": "InCp [(cyclopentadienyl)indium]", "r²SCAN+rVV10": -0.35, "rev-vdW-DF2": -0.3, "optB88-vdW": -0.44, "HSE06-D3(BJ)": -0.36, "ωB97M-V": -0.41}, {"member": "InMe₃ [trimethylindium]", "r²SCAN+rVV10": -0.52, "rev-vdW-DF2": -0.4, "optB88-vdW": -0.56, "HSE06-D3(BJ)": -0.53, "ωB97M-V": -0.54}, {"member": "Mo(MeCp)(CO)₂(NO) [dicarbonyl(methylcyclopentadienyl)(nitrosyl)molybdenum]", "r²SCAN+rVV10": -0.59, "rev-vdW-DF2": -0.53, "optB88-vdW": -0.76, "HSE06-D3(BJ)": -0.64, "ωB97M-V": -0.67}, {"member": "Mo(PhEt)₂ [bis(ethylbenzene)molybdenum]", "r²SCAN+rVV10": -0.76, "rev-vdW-DF2": -0.66, "optB88-vdW": -0.99, "HSE06-D3(BJ)": -0.82}, {"member": "MoCl₅ [molybdenum pentachloride]", "r²SCAN+rVV10": -0.64, "rev-vdW-DF2": -0.56, "optB88-vdW": -0.75, "HSE06-D3(BJ)": -0.61}, {"member": "MoF₆ [molybdenum hexafluoride]", "note": "It's held by a transfer of charge, with no bond, and so this depends on its coverage.", "r²SCAN+rVV10": -0.6, "rev-vdW-DF2": -0.53, "optB88-vdW": -0.72, "HSE06-D3(BJ)": -0.5}, {"member": "MoOCl₄ [tetrachlorooxomolybdenum]", "note": "It's held by a transfer of charge, with no bond, and so this depends on its coverage.", "r²SCAN+rVV10": -0.77, "rev-vdW-DF2": -0.67, "optB88-vdW": -0.89, "HSE06-D3(BJ)": -0.74}, {"member": "MoO₂(acac)₂ [bis(acetylacetonato)dioxomolybdenum]", "r²SCAN+rVV10": -0.83, "rev-vdW-DF2": -0.74, "optB88-vdW": -1.07, "HSE06-D3(BJ)": -0.91}, {"member": "MoO₂Br₂ [dibromodioxomolybdenum]", "r²SCAN+rVV10": -0.32, "rev-vdW-DF2": -0.27, "optB88-vdW": -0.41, "HSE06-D3(BJ)": -0.41}, {"member": "MoO₂Cl₂ [dichlorodioxomolybdenum]", "r²SCAN+rVV10": -0.31, "rev-vdW-DF2": -0.26, "optB88-vdW": -0.39, "HSE06-D3(BJ)": -0.38}, {"member": "W(CO)₆ [hexacarbonyltungsten]", "r²SCAN+rVV10": -0.35, "rev-vdW-DF2": -0.3, "optB88-vdW": -0.48, "HSE06-D3(BJ)": -0.43, "ωB97M-V": -0.4}, {"member": "WCl₅ [tungsten pentachloride]", "r²SCAN+rVV10": -0.44, "rev-vdW-DF2": -0.42, "optB88-vdW": -0.59, "HSE06-D3(BJ)": -0.5}, {"member": "WF₆ [tungsten hexafluoride]", "r²SCAN+rVV10": -0.31, "rev-vdW-DF2": -0.26, "optB88-vdW": -0.42, "HSE06-D3(BJ)": -0.29}, {"member": "WOCl₄ [tetrachlorooxotungsten]", "r²SCAN+rVV10": -0.52, "rev-vdW-DF2": -0.47, "optB88-vdW": -0.68, "HSE06-D3(BJ)": -0.55}, {"member": "ZnEt₂ [diethylzinc]", "r²SCAN+rVV10": -0.5, "rev-vdW-DF2": -0.4, "optB88-vdW": -0.59, "HSE06-D3(BJ)": -0.5, "ωB97M-V": -0.54}]}, {"quantity": "the energy of the fastest reaction's top on the full layer, from the reactants, in eV"}, {"quantity": "the whole precursor's adsorption energy on the layer with one molecule missing, in eV", "methods_and_checks": ["Plane-wave PAW DFT on slabs in the DFT code. Learned potentials proposed the structures, r²SCAN+rVV10 converged them, and any other method is a single point on those. Energies have no zero-point terms. Each member has the fastest of its searched reactions, by transition-state theory at 250 °C and 10 Pa, so the sort can change along the series. A product can fall back until its by-product leaves, or until a further step uses it up, which is assumed to take a second. An H atom that splits off an arriving molecule on a metal is assumed not to return. The layer is one packing in a small periodic cell, on an ideal slab, and a missing molecule repeats in every cell. A real layer has a range of gaps, and boundaries and dirt, and can spread aside to make room. A co-reactant can also change it, as by hydrolysing a silane's remaining ligands. So these numbers don't say whether a real film grows. No barrier in a layer has been checked against a measurement. Forty cases on layers were searched again, from another seed and with twice the effort. In r²SCAN+rVV10, 76 bound states moved by 0.06 eV on average (5% of the binding), and three were lower by 0.2 to 0.9 eV. 126 reactions' tops moved by 0.15 eV (13% of their mean distance from the gas's level): 12 were lower by 0.2 to 1.3 eV, and 14 higher by 0.2 to 1.0. So the fastest rate at 250 °C moved over a hundredfold on 17 of 75 faces. Both searches share their potentials and their rules for sites, and can miss the same path. These are calculated steps on ideal slabs, and no forecast of whether or where a film grows, even where the methods agree. A rule that we built on such steps called 22 of 50 published cases of selective deposition rightly (44%), where always saying “no selectivity” gets 25."], "members": [{"member": "AlMe₂(OiPr) [isopropoxodimethylaluminium]", "r²SCAN+rVV10": -1.04, "rev-vdW-DF2": -0.82, "optB88-vdW": -1.13, "HSE06-D3(BJ)": -1.06, "ωB97M-V": -1.18}, {"member": "AlMe₃ [trimethylaluminium]", "r²SCAN+rVV10": -1.01, "rev-vdW-DF2": -0.85, "optB88-vdW": -1.08, "HSE06-D3(BJ)": -0.99, "ωB97M-V": -1.1}, {"member": "GaCl₃ [gallium trichloride]", "note": "It binds more strongly beyond a barrier to its entry.", "rev-vdW-DF2": -1.03, "optB88-vdW": -1.26, "HSE06-D3(BJ)": -1.25, "ωB97M-V": -1.28}, {"member": "GaMe₃ [trimethylgallium]", "r²SCAN+rVV10": -0.94, "rev-vdW-DF2": -0.77, "optB88-vdW": -1.02, "HSE06-D3(BJ)": -0.91, "ωB97M-V": -1.02}, {"member": "Hf(NMe₂)₄ [tetrakis(dimethylamido)hafnium]", "r²SCAN+rVV10": -0.76, "rev-vdW-DF2": -0.62, "optB88-vdW": -1.0, "HSE06-D3(BJ)": -0.84, "ωB97M-V": -0.85}, {"member": "HfCl₄ [hafnium tetrachloride]", "r²SCAN+rVV10": -1.47, "rev-vdW-DF2": -1.1, "optB88-vdW": -1.36, "HSE06-D3(BJ)": -1.72, "ωB97M-V": -1.87}, {"member": "InCp [(cyclopentadienyl)indium]", "r²SCAN+rVV10": -0.45, "rev-vdW-DF2": -0.39, "optB88-vdW": -0.55, "HSE06-D3(BJ)": -0.49, "ωB97M-V": -0.49}, {"member": "InMe₃ [trimethylindium]", "r²SCAN+rVV10": -1.21, "rev-vdW-DF2": -0.97, "optB88-vdW": -1.23, "HSE06-D3(BJ)": -1.15, "ωB97M-V": -1.25}, {"member": "Mo(MeCp)(CO)₂(NO) [dicarbonyl(methylcyclopentadienyl)(nitrosyl)molybdenum]", "r²SCAN+rVV10": -0.64, "rev-vdW-DF2": -0.54, "optB88-vdW": -0.83, "HSE06-D3(BJ)": -0.68, "ωB97M-V": -0.71}, {"member": "Mo(PhEt)₂ [bis(ethylbenzene)molybdenum]", "r²SCAN+rVV10": -0.88, "rev-vdW-DF2": -0.78, "optB88-vdW": -1.17, "HSE06-D3(BJ)": -0.97}, {"member": "MoCl₅ [molybdenum pentachloride]", "r²SCAN+rVV10": -0.75, "rev-vdW-DF2": -0.62, "optB88-vdW": -0.85, "HSE06-D3(BJ)": -0.74}, {"member": "MoF₆ [molybdenum hexafluoride]", "r²SCAN+rVV10": -1.32, "rev-vdW-DF2": -0.83, "optB88-vdW": -1.2, "HSE06-D3(BJ)": -1.38}, {"member": "MoOCl₄ [tetrachlorooxomolybdenum]", "r²SCAN+rVV10": -1.25, "rev-vdW-DF2": -0.92, "HSE06-D3(BJ)": -1.44}, {"member": "MoO₂(acac)₂ [bis(acetylacetonato)dioxomolybdenum]", "r²SCAN+rVV10": -0.86, "rev-vdW-DF2": -0.73, "optB88-vdW": -1.11, "HSE06-D3(BJ)": -0.95}, {"member": "MoO₂Br₂ [dibromodioxomolybdenum]", "r²SCAN+rVV10": -0.73, "rev-vdW-DF2": -0.48, "optB88-vdW": -0.74, "HSE06-D3(BJ)": -0.89}, {"member": "MoO₂Cl₂ [dichlorodioxomolybdenum]", "r²SCAN+rVV10": -0.62, "rev-vdW-DF2": -0.4, "optB88-vdW": -0.68, "HSE06-D3(BJ)": -0.57}, {"member": "W(CO)₆ [hexacarbonyltungsten]", "r²SCAN+rVV10": -0.48, "rev-vdW-DF2": -0.42, "optB88-vdW": -0.63, "HSE06-D3(BJ)": -0.6}, {"member": "WCl₅ [tungsten pentachloride]", "r²SCAN+rVV10": -0.68, "rev-vdW-DF2": -0.56, "optB88-vdW": -0.81, "HSE06-D3(BJ)": -0.8}, {"member": "WF₆ [tungsten hexafluoride]", "r²SCAN+rVV10": -0.91, "rev-vdW-DF2": -0.52, "optB88-vdW": -0.82, "HSE06-D3(BJ)": -0.74}, {"member": "WOCl₄ [tetrachlorooxotungsten]", "r²SCAN+rVV10": -0.75, "rev-vdW-DF2": -0.59, "optB88-vdW": -0.91, "HSE06-D3(BJ)": -0.75}, {"member": "ZnEt₂ [diethylzinc]", "r²SCAN+rVV10": -0.62, "rev-vdW-DF2": -0.49, "optB88-vdW": -0.7, "HSE06-D3(BJ)": -0.63, "ωB97M-V": -0.67}]}, {"quantity": "the energy of the fastest reaction's top on the layer with one molecule missing, from the reactants, in eV"}]}